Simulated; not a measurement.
{"property": "binding of a point defect to a dislocation", "host": "Ir", "host_structure": "fcc", "dislocation": "1/2⟨110⟩ edge dislocation", "burgers_vector": "1/2⟨110⟩, 2.71 Å long", "line": "⟨112⟩", "glide_plane": "{111}", "defect": "Ir vacancy", "series": ["Substitutes for Ir, and its vacancy, at the 1/2⟨110⟩ edge dislocation in Ir, by defect", "Ir vacancy at the dislocations of Ir, by dislocation", "A vacancy at the 1/2⟨110⟩ edge dislocation in fcc elements, by host"], "definition": "The defect's energy in the perfect crystal less that at its best place found at the core, each over the same cell without it, so that a positive value means attraction. The defect is defined by the atoms added and removed, and may take any shape.", "cell": "A periodic cell of 744 atoms, 9.4 Å long along the line, has two straight dislocations of opposite sign. Each lies 24 Å from the nearest other, and the cell was strained to cancel its mean normal stresses across the line, which leaves shear stresses of up to 1.7 GPa. Like dislocations repeat every 42 Å on a glide plane, which makes a split or spread core narrower than a lone one. One dislocation takes the defect.", "method": "Plane-wave PAW DFT in our DFT code, at 0 K, with no vibrations or spin–orbit coupling. Every run has a cutoff of 330 eV (the middle of its fade, and below the program's default for many elements), with our DFT code's larger frozen core for Ir, and Gaussian smearing of 0.25 eV. PBEsol relaxed the structures, at its own lattice. The values in r²SCAN and RPBE are single points on those, scaled to each one's own volume. Each supercell's energy follows our DFT code's search for lower electronic states, magnetic ones included. The reference is a perfect supercell of 288 atoms with the same length along the line. Forces are under 0.02 eV/Å, with the atoms over 11 Å across the line from the defect held, on a 1×1×2 k-mesh that is shifted by a quarter step. Half-shifted meshes of 2×2×7 and 3×3×7 in the two cells, run from the same moments with no new search, change PBEsol's binding by -0.05 eV, which is added to each method's value. They also decide between places within 0.08 eV.", "search": "At the core the learned potential PET-MAD made 47 relaxations, from unlike sites and from random leaps. DFT relaxed 4 structures: the lowest of those and some sites picked for their strain or bonding. The perfect crystal was searched likewise, with 1 in DFT.", "known_errors": "This kind of calculation narrowly missed its check against measurements. r²SCAN gave 9 of 13 bindings within a factor of 1.5 (median error 18%), while H in Al, N in Fe, O in Ta and Ag in Al were 36 to 70% too weak. Differences between like cases had 13 of 16 signs right, but a median error of 53%, where 50% was allowed. That covers only the hosts Al, Fe, Ni, Cu, Ag, Ta and W. In a test with embedded-atom potentials, this cell bound a vacancy 16% more strongly in Al and 26% more strongly in Cu than a cell over twice as wide. In 5 DFT repeats, a line at least half as long again changed the binding by 0.015 eV (3%) on average. In 11 random cases, a search twice as wide and from another seed changed none by over 0.03 eV (3%). On nine bindings in Al, Cu, Mo and W, eight of them in smaller cells, r²SCAN in VASP differed by 0.012 eV (2%) on average, and by at most 0.035 eV (9%). On 27 in Al, Nb and Ta it differed by 0.029 eV (4%) on average, and most for Fe, whose moments differed too: by 0.12 eV (14%) in Ta, and by 0.23 eV in Nb, where our DFT code found no binding. In 58 tests of r²SCAN, PBEsol and RPBE on small cells, these settings gave forces within 0.5% of those at 600 eV with the default cores.", "binding_energy_eV": {"PBEsol": 0.98, "r²SCAN": 0.95, "RPBE": 0.86}, "agreement": "All find attraction. They span 0.12 eV, or 13% of their mean size.", "by_place": {"about": "PBEsol's binding at each unlike place that it relaxed, on the relaxations' mesh, plus the finer meshes' change of the best place's binding. So the other rows can be 0.1 eV off.", "columns": ["x from the core's middle (Å)", "y", "the clean site's volume (% over the crystal's)", "nearest atoms", "binding (eV)"], "rows": [[-2.8, -1.0, -1.8, "11 Ir at 2.41–2.76 Å from the defect's middle", 0.98], [-0.2, -1.0, -1.9, "12 Ir at 2.43–2.88 Å from the defect's middle", 0.94], [-4.0, -1.0, -2.1, "11 Ir at 2.44–2.76 Å from the defect's middle", 0.89], [18.2, -0.3, 0.0, "12 Ir at 2.66–2.69 Å from the defect's middle", 0.01, "between the dislocations"]]}, "structures_in_PBEsol": {"about": "Of the main states. Atoms are given in Å from the middle of the defect, with z along the line, and at the core y normal to {111}. The crystal's nearest neighbours are 2.71 Å apart.", "clean_core": {"atoms_unlike_the_crystal's_by_common_neighbour_analysis_in_4.69_ang_of_line": {"hcp": 8, "other": 9}}, "at_the_core": {"ang_from_the_core's_middle": 2.9, "side": "the extra half-plane's (compressed)", "clean_site's_Voronoi_volume_percent_over_the_crystal's": -1.8, "nearest_atoms": "11 Ir at 2.41–2.76 Å from the defect's middle", "ang_off_its_site": 0.0, "host_atoms_that_moved_over_0.3_bonds": 0, "moment_added_to_the_cell_muB": 0.0, "atoms": ["Ir -2.40 0.09 0.10", "Ir 2.45 0.03 -0.06", "Ir -0.49 2.14 1.10", "Ir 1.22 0.06 2.21", "Ir -1.23 -0.01 -2.25", "Ir 1.23 -2.20 -0.71", "Ir -1.32 -2.19 -0.68", "Ir 1.27 0.01 -2.38", "Ir 1.11 2.24 -1.06", "Ir -0.04 -2.21 1.62", "Ir -1.29 -0.05 2.44", "Ir -1.90 2.31 -1.25", "Ir 2.57 2.26 1.26", "Ir 2.53 -2.21 1.61", "Ir -0.03 -2.22 -3.04", "Ir -2.63 -2.14 1.66"]}, "in_the_perfect_crystal": {"nearest_atoms": "12 Ir at 2.67 Å from the defect's middle", "ang_off_its_site": 0.0, "host_atoms_that_moved_over_0.3_bonds": 0, "moment_added_to_the_cell_muB": 0.0, "atoms": ["Ir -1.33 0.00 -2.31", "Ir 1.33 0.00 2.31", "Ir -2.67 0.00 0.00", "Ir 2.67 0.00 0.00", "Ir 0.00 -2.18 1.54", "Ir 0.00 2.18 -1.54", "Ir -1.33 2.18 0.77", "Ir 1.33 -2.18 -0.77", "Ir -1.33 0.00 2.32", "Ir 1.33 0.00 -2.32", "Ir 1.34 2.18 0.77", "Ir -1.34 -2.18 -0.77", "Ir -2.69 2.20 -1.55", "Ir -2.69 -2.20 1.55", "Ir 2.69 -2.20 1.55", "Ir 2.69 2.20 -1.55", "Ir 0.00 2.20 3.11", "Ir 0.00 -2.20 -3.11"]}}, "run_times": ["PBEsol relaxation of the host alone in the dipole's cell, with a search for lower electronic states, in our DFT code (744 atoms): 332 s on one H200.", "a search of a defect's sites and shapes, with the learned potential PET-MAD, 2 runs (288 to 744 atoms): 135 to 215 s each on 16 vCPUs (AMD EPYC, Intel Xeon).", "PBEsol relaxation of the defect in the dipole's cell, with a search for lower electronic states, in our DFT code, 4 runs (743 atoms): 319 to 356 s each on one H200.", "PBEsol single point of the host alone in the dipole's cell, on a finer mesh, in our DFT code (744 atoms): 432 s on one H100.", "PBEsol single point of the defect in the dipole's cell, on a finer mesh, in our DFT code, 2 runs (743 atoms): 404 to 408 s each on one H100.", "r²SCAN single point of the defect in the dipole's cell, with a search for lower electronic states, in our DFT code (743 atoms): 433 s on one H200.", "r²SCAN single point of the host alone in the dipole's cell, with a search for lower electronic states, in our DFT code (744 atoms): 437 s on one H100.", "RPBE single point of the defect in the dipole's cell, with a search for lower electronic states, in our DFT code (743 atoms): 256 s on one H100.", "RPBE single point of the host alone in the dipole's cell, with a search for lower electronic states, in our DFT code (744 atoms): 259 s on one H100.", "PBEsol relaxation of the host alone in the perfect supercell, with a search for lower electronic states, in our DFT code (288 atoms): 1,248 s on 16 vCPUs (AMD EPYC).", "PBEsol relaxation of the defect in the perfect supercell, with a search for lower electronic states, in our DFT code (287 atoms): 1,308 s on 16 vCPUs (AMD EPYC).", "PBEsol single point of the host alone in the perfect supercell, on a finer mesh, in our DFT code (288 atoms): 49 s on one H200.", "PBEsol single point of the defect in the perfect supercell, on a finer mesh, in our DFT code (287 atoms): 55 s on one H200.", "r²SCAN single point of the defect in the perfect supercell, with a search for lower electronic states, in our DFT code (287 atoms): 2,436 s on 16 vCPUs (AMD EPYC).", "r²SCAN single point of the host alone in the perfect supercell, with a search for lower electronic states, in our DFT code (288 atoms): 2,017 s on 16 vCPUs (AMD EPYC).", "RPBE single point of the defect in the perfect supercell, with a search for lower electronic states, in our DFT code (287 atoms): 980 s on 16 vCPUs (AMD EPYC).", "RPBE single point of the host alone in the perfect supercell, with a search for lower electronic states, in our DFT code (288 atoms): 1,355 s on 16 vCPUs (AMD EPYC)."]}